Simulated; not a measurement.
{"material": "Pm-3m Ca₃PN(110) on F-43m CdS(110)", "family": "junctions of semiconductors and insulators", "design": {"substrate": "CdS F-43m", "film": "Ca3PN", "fit": 1}, "method": "One abrupt interface between two stoichiometric slabs in vacuum, at 0 K, with the film strained to the substrate. Indices are on the axes of each space group's standard setting. Each crystal was relaxed beforehand in r²SCAN+rVV10 in VASP. The learned potential PET-MAD ranked its faces and endings, and with D3 chose the arrangement, and but for magnetic metals and some other magnets set the film's thinning and inner displacements and each slab's far face, which DFT holds as they are. r²SCAN+rVV10 in our DFT code (PAW, 480 eV, dipole correction) relaxed up to 6 Å on each side of the interface, and the same atoms of each slab alone, for up to three pairs of endings. The values are those of the pair with the highest work of separation less the cost of its two cuts, which is the potential's less what the bare slabs gain in DFT. Band edges are those of the unstrained bulk crystals in HSE06, plus any spin–orbit shift from r²SCAN in VASP, lined up by the atoms' potentials in each slab's middle, and followed to the interface along any field there.", "check_against_measurements": {"summary": "The valence offsets were compared with published measurements on 103 pairs, whatever face was measured, and the conduction offsets on 40, many of them derived from measured gaps. They were 0.91 and 0.93 eV off (root mean square). Half of the valence offsets were within 0.38 eV, but 19 missed by over 1 eV, and the worst by 3.9 eV. Sorted afterwards, those with a face that is said to be made neutral by a partly filled plane, or with a warning of a field, did no better than predicting no change, and those with a gap of over 6 eV were about 1.2 eV off. The work and the dipole are unchecked. About a fifth of the library was added after this comparison: most of its magnets, ordered alloys and semimetals, every crystal of over 24 atoms, and those with Pr, Nd or a noble gas.", "properties": {"valence offset": {"bar": "missed, with a mean error in a change of 0.92 eV, against a bar of 0.35 and 1.76 for predicting no change", "least_change_taken_as_resolved": "0.95 eV"}, "conduction offset": {"bar": "missed, with a mean error in a change of 0.70 eV, against a bar of 0.35 and 1.42 for predicting no change", "least_change_taken_as_resolved": "0.95 eV"}}}, "known_limit": "Our DFT code often warns that a k-mesh, which is shifted off Γ, lacks the crystal's symmetry. For 107 bulk crystals with that warning, the HSE06 gaps were within 0.1 eV of VASP's. Its effect on the slabs is untested.", "warnings": ["Nothing tests how far the two crystals would react in time, or whether this interface could be grown. Other faces, endings or oxygen contents can give very different values."], "caution": "Some of these results are doubtful; see the notes after them.", "substrate": {"formula": "CdS", "space_group": "F-43m", "lattice_lengths_A": [5.862, 5.862, 5.862], "face": "(110)", "cells_in_the_ending": 1, "outer_planes_before_relaxing": "CdS, CdS at 2.1 Å", "on_the_relaxed_bare_face": "each element's outermost atom lies at a depth of 0.0 Å for S and 0.7 Å for Cd", "hse06_gap_eV": 2.11, "r2scan_rvv10_gap_without_spin_orbit_coupling_eV": 1.5, "spin_orbit_coupling_included": true, "bare_ionisation_energy_eV": 6.69, "bare_electron_affinity_eV": 4.58}, "film": {"formula": "Ca3PN", "space_group": "Pm-3m", "lattice_lengths_A": [4.697, 4.697, 4.697], "face": "(110)", "cells_in_the_ending": 1, "outer_planes_before_relaxing": "Ca, CaPN at 1.7 Å (the cut goes through a plane of Ca₂, and leaves it partly filled, with Ca)", "on_the_relaxed_bare_face": "each element's outermost atom lies at a depth of 0.0 Å for Ca, 1.1 Å for N and 1.3 Å for P", "note": "The lattice lengths are the unstrained crystal's, and the bare levels the strained film's.", "hse06_gap_eV": 1.62, "r2scan_rvv10_gap_without_spin_orbit_coupling_eV": 1.11, "spin_orbit_coupling_included": false, "bare_ionisation_energy_eV": 2.36, "bare_electron_affinity_eV": 0.74}, "fit": "3 cells of Ca₃PN(110) on 4 of CdS(110), with [1-11] along [1-10], in 97.2 Å² and 193 atoms; the film is strained by +1.9% and +1.9% in the plane and −0.8% along its normal", "values": {"valence_offset_eV": 1.59, "conduction_offset_eV": 1.1, "work_of_separation_J_per_m2": 1.22, "shortest_distance_across_A": 2.2, "interface_dipole_eV": -2.74, "alignment": "staggered (type II), with the lower conduction edge in CdS and the higher valence edge in Ca₃PN"}, "standard_errors": {"valence_offset_eV": 0.2, "conduction_offset_eV": 0.2, "interface_dipole_eV": 0.2}, "definitions": {"valence_offset_eV": "The film's valence edge less the substrate's.", "conduction_offset_eV": "The film's conduction edge less the substrate's.", "work_of_separation_J_per_m2": "The energy to part the interface into two relaxed slabs, with the film still strained.", "shortest_distance_across_A": "The shortest distance between an atom of the substrate and one of the film.", "interface_dipole_eV": "How far joining raises the film's levels against the substrate's, from where a common vacuum level puts them.", "standard_errors": "Rough allowances for tied endings, a field in a slab, charge in r²SCAN's bands or a semimetal's gap on the k-mesh. They aren't statistical, and leave out the method's own error."}, "search": ["the learned potential PET-MAD, with D3's dispersion, relaxed 32 placings, and has a work of separation of 1.32 J/m² for this one", "CdS ends, before relaxing and in one cell of its face, in CdS, CdS at 2.1 Å", "Ca₃PN ends, before relaxing and in one cell of its face, in Ca, CaPN at 1.7 Å (the cut goes through a plane of Ca₂, and leaves it partly filled, with Ca)"], "other_endings": [], "bonding": "shortest distance across 2.20 Å (N–Cd, the film's atom first); contacts within 1.17 times their covalent radii and 0.7 Å of both atoms' shortest: N–Cd 3.1 per nm² at 2.20–2.32 Å, P–Cd 3.1 per nm² at 2.58–2.86 Å, Ca–S 9.3 per nm² at 2.67–3.14 Å, Ca–Cd 3.1 per nm² at 2.92–3.30 Å", "structure": {"cell_A": [[8.29, 0.0, 0.0], [0.0, 11.724, 0.0], [0.0, 0.0, 57.6]], "symbols": "Cd S Cd S Cd S Cd S Cd S Cd S Cd S Cd S Cd S Cd S Cd S Cd S Cd S Cd S Cd S Cd S Cd S Cd S Cd S Cd S Cd S Cd S Cd S Cd S Cd S Cd S Cd S Cd S Cd S Cd S Cd S Cd S Cd S Cd S Cd S Cd S Cd S Cd S Cd S Cd S Cd S Cd S Cd S Cd S Ca Ca P N Ca Ca Ca P N Ca Ca Ca P N Ca Ca Ca P N Ca Ca Ca P N Ca Ca Ca P N Ca Ca Ca P N Ca Ca Ca P N Ca Ca Ca P N Ca Ca Ca P N Ca Ca Ca P N Ca Ca Ca P N Ca Ca Ca P N Ca Ca Ca P N Ca Ca Ca P N Ca Ca Ca P N Ca Ca Ca P N Ca Ca Ca P N Ca Ca Ca P N Ca Ca Ca P N Ca Ca Ca P N Ca", "substrate_atoms": 88, "positions_from_the_learned_potential_A": [[0.01, 0.44, 7.47], [2.08, 1.59, 6.82], [2.08, 2.96, 8.91], [0.01, 4.42, 9.08], [0.0, 0.05, 11.15], [2.08, 1.51, 11.05], [2.07, 2.93, 13.16], [0.0, 4.4, 13.16], [0.0, 0.0, 15.23], [2.07, 1.47, 15.23], [2.07, 2.93, 17.3], [0.0, 4.4, 17.3], [0.0, 0.0, 19.38], [2.07, 1.47, 19.38], [2.07, 2.93, 21.45], [0.0, 4.4, 21.45], [0.06, 0.05, 23.48], [2.09, 1.54, 23.49], [1.92, 3.0, 25.51], [8.19, 4.51, 26.06], [7.2, 10.98, 27.7], [1.84, 1.08, 27.18], [0.01, 6.3, 7.47], [2.08, 7.45, 6.82], [2.08, 8.83, 8.91], [0.01, 10.28, 9.08], [0.0, 5.91, 11.15], [2.08, 7.37, 11.05], [2.07, 8.79, 13.16], [0.0, 10.26, 13.16], [0.0, 5.86, 15.23], [2.07, 7.33, 15.23], [2.07, 8.79, 17.3], [0.0, 10.26, 17.3], [0.0, 5.86, 19.38], [2.07, 7.33, 19.38], [2.07, 8.79, 21.45], [0.0, 10.26, 21.45], [8.24, 5.69, 23.66], [2.03, 7.1, 23.35], [2.07, 8.74, 25.19], [0.05, 10.24, 25.49], [1.19, 5.19, 28.46], [2.35, 7.18, 27.18], [4.15, 0.44, 7.47], [6.23, 1.59, 6.82], [6.22, 2.96, 8.91], [4.15, 4.42, 9.08], [4.15, 0.05, 11.15], [6.22, 1.51, 11.05], [6.22, 2.93, 13.16], [4.15, 4.4, 13.16], [4.15, 0.0, 15.23], [6.22, 1.47, 15.23], [6.22, 2.93, 17.3], [4.15, 4.4, 17.3], [4.15, 0.0, 19.38], [6.22, 1.47, 19.38], [6.22, 2.93, 21.45], [4.15, 4.4, 21.45], [4.16, 0.09, 23.46], [6.27, 1.5, 23.52], [6.2, 2.92, 25.57], [4.13, 4.36, 25.94], [3.83, 11.31, 27.67], [5.89, 1.3, 27.51], [4.15, 6.3, 7.47], [6.23, 7.45, 6.82], [6.22, 8.83, 8.91], [4.15, 10.28, 9.08], [4.15, 5.91, 11.15], [6.22, 7.37, 11.05], [6.22, 8.79, 13.16], [4.15, 10.26, 13.16], [4.15, 5.86, 15.23], [6.22, 7.33, 15.23], [6.22, 8.79, 17.3], [4.15, 10.26, 17.3], [4.15, 5.86, 19.38], [6.22, 7.33, 19.38], [6.22, 8.79, 21.45], [4.15, 10.26, 21.45], [4.08, 5.64, 23.68], [6.16, 7.12, 23.42], [6.24, 8.84, 25.15], [4.12, 10.19, 25.41], [4.07, 8.27, 28.54], [6.52, 8.34, 27.63], [3.64, 2.02, 50.78], [0.5, 1.31, 49.56], [5.94, 3.32, 49.47], [2.08, 3.12, 49.65], [0.33, 4.36, 48.39], [3.12, 2.39, 47.72], [6.21, 3.14, 46.39], [0.59, 1.25, 46.3], [7.53, 5.14, 46.41], [3.41, 2.19, 44.76], [0.65, 4.14, 44.76], [0.65, 1.21, 43.11], [6.17, 3.16, 43.11], [2.03, 3.16, 43.11], [0.65, 4.14, 41.46], [3.41, 2.19, 41.46], [6.17, 3.16, 39.82], [0.65, 1.21, 39.82], [7.56, 5.12, 39.82], [3.41, 2.19, 38.17], [0.65, 4.14, 38.17], [0.65, 1.21, 36.52], [6.17, 3.16, 36.52], [2.03, 3.16, 36.52], [0.65, 4.14, 34.88], [3.41, 2.19, 34.88], [6.1, 3.16, 33.29], [0.65, 1.34, 33.29], [7.54, 5.1, 33.34], [3.1, 2.11, 31.61], [0.34, 4.18, 31.49], [0.18, 1.79, 29.12], [5.89, 3.46, 30.35], [1.97, 3.45, 29.8], [3.7, 2.78, 28.27], [6.4, 5.93, 50.78], [3.26, 5.22, 49.56], [0.41, 7.23, 49.47], [4.84, 7.03, 49.65], [3.09, 8.27, 48.39], [5.88, 6.3, 47.72], [0.69, 7.04, 46.39], [3.36, 5.15, 46.3], [2.0, 9.05, 46.41], [6.17, 6.09, 44.76], [3.41, 8.05, 44.76], [3.41, 5.12, 43.11], [0.65, 7.07, 43.11], [4.79, 7.07, 43.11], [3.41, 8.05, 41.46], [6.17, 6.09, 41.46], [0.65, 7.07, 39.82], [3.41, 5.12, 39.82], [2.03, 9.02, 39.82], [6.17, 6.09, 38.17], [3.41, 8.05, 38.17], [3.41, 5.12, 36.52], [0.65, 7.07, 36.52], [4.79, 7.07, 36.52], [3.41, 8.05, 34.88], [6.17, 6.09, 34.88], [0.6, 7.12, 33.32], [3.4, 5.16, 33.46], [2.03, 9.11, 33.24], [6.11, 6.15, 31.84], [3.22, 8.07, 31.54], [3.43, 5.16, 30.57], [0.46, 6.91, 30.43], [4.84, 6.98, 30.15], [6.21, 5.82, 28.56], [0.88, 9.84, 50.78], [6.02, 9.13, 49.56], [3.18, 11.14, 49.47], [7.61, 10.94, 49.65], [5.86, 0.45, 48.39], [0.35, 10.2, 47.72], [3.45, 10.95, 46.39], [6.12, 9.06, 46.3], [4.76, 1.23, 46.41], [0.65, 10.0, 44.76], [6.17, 0.23, 44.76], [6.17, 9.02, 43.11], [3.41, 10.98, 43.11], [7.56, 10.98, 43.11], [6.17, 0.23, 41.46], [0.65, 10.0, 41.46], [3.41, 10.98, 39.82], [6.17, 9.02, 39.82], [4.79, 1.21, 39.82], [0.65, 10.0, 38.17], [6.17, 0.23, 38.17], [6.17, 9.02, 36.52], [3.41, 10.98, 36.52], [7.56, 10.98, 36.52], [6.17, 0.23, 34.88], [0.65, 10.0, 34.88], [3.68, 10.83, 33.3], [6.16, 8.98, 33.43], [4.74, 1.19, 33.12], [0.85, 10.59, 31.63], [6.04, 0.54, 31.11], [6.36, 8.99, 30.38], [3.59, 10.58, 30.13], [7.77, 10.93, 29.84], [0.89, 9.04, 28.56]], "relaxed_positions_A": [[0.01, 0.44, 7.47], [2.08, 1.59, 6.82], [2.08, 2.96, 8.91], [0.01, 4.42, 9.08], [0.0, 0.05, 11.15], [2.08, 1.51, 11.05], [2.07, 2.93, 13.16], [0.0, 4.4, 13.16], [0.0, 0.0, 15.23], [2.07, 1.47, 15.23], [2.07, 2.93, 17.3], [0.0, 4.4, 17.3], [0.0, 0.0, 19.38], [2.07, 1.47, 19.38], [2.07, 2.93, 21.45], [0.0, 4.4, 21.45], [0.06, 0.06, 23.5], [2.1, 1.54, 23.49], [1.93, 3.01, 25.52], [8.19, 4.51, 26.03], [7.15, 10.96, 27.73], [1.83, 1.09, 27.17], [0.01, 6.3, 7.47], [2.08, 7.45, 6.82], [2.08, 8.83, 8.91], [0.01, 10.28, 9.08], [0.0, 5.91, 11.15], [2.08, 7.37, 11.05], [2.07, 8.79, 13.16], [0.0, 10.26, 13.16], [0.0, 5.86, 15.23], [2.07, 7.33, 15.23], [2.07, 8.79, 17.3], [0.0, 10.26, 17.3], [0.0, 5.86, 19.38], [2.07, 7.33, 19.38], [2.07, 8.79, 21.45], [0.0, 10.26, 21.45], [8.24, 5.68, 23.69], [2.02, 7.1, 23.33], [2.04, 8.72, 25.2], [0.03, 10.25, 25.49], [1.22, 5.21, 28.53], [2.31, 7.19, 27.19], [4.15, 0.44, 7.47], [6.23, 1.59, 6.82], [6.22, 2.96, 8.91], [4.15, 4.42, 9.08], [4.15, 0.05, 11.15], [6.22, 1.51, 11.05], [6.22, 2.93, 13.16], [4.15, 4.4, 13.16], [4.15, 0.0, 15.23], [6.22, 1.47, 15.23], [6.22, 2.93, 17.3], [4.15, 4.4, 17.3], [4.15, 0.0, 19.38], [6.22, 1.47, 19.38], [6.22, 2.93, 21.45], [4.15, 4.4, 21.45], [4.16, 0.08, 23.49], [6.26, 1.49, 23.5], [6.21, 2.91, 25.56], [4.13, 4.38, 25.94], [3.83, 11.31, 27.66], [5.88, 1.3, 27.49], [4.15, 6.3, 7.47], [6.23, 7.45, 6.82], [6.22, 8.83, 8.91], [4.15, 10.28, 9.08], [4.15, 5.91, 11.15], [6.22, 7.37, 11.05], [6.22, 8.79, 13.16], [4.15, 10.26, 13.16], [4.15, 5.86, 15.23], [6.22, 7.33, 15.23], [6.22, 8.79, 17.3], [4.15, 10.26, 17.3], [4.15, 5.86, 19.38], [6.22, 7.33, 19.38], [6.22, 8.79, 21.45], [4.15, 10.26, 21.45], [4.08, 5.66, 23.69], [6.16, 7.12, 23.4], [6.24, 8.82, 25.17], [4.1, 10.17, 25.39], [4.07, 8.22, 28.56], [6.53, 8.32, 27.63], [3.65, 2.02, 50.85], [0.51, 1.31, 49.63], [5.95, 3.32, 49.54], [2.09, 3.12, 49.72], [0.34, 4.35, 48.46], [3.13, 2.38, 47.79], [6.22, 3.13, 46.46], [0.6, 1.24, 46.37], [7.54, 5.13, 46.48], [3.42, 2.18, 44.83], [0.66, 4.13, 44.83], [0.66, 1.2, 43.18], [6.18, 3.16, 43.18], [2.04, 3.16, 43.18], [0.66, 4.13, 41.53], [3.42, 2.18, 41.53], [6.18, 3.16, 39.89], [0.66, 1.2, 39.89], [7.57, 5.11, 39.89], [3.42, 2.18, 38.24], [0.66, 4.13, 38.24], [0.66, 1.2, 36.59], [6.18, 3.16, 36.59], [2.04, 3.16, 36.59], [0.66, 4.13, 34.95], [3.42, 2.18, 34.95], [6.1, 3.17, 33.34], [0.65, 1.32, 33.32], [7.55, 5.1, 33.38], [3.12, 2.1, 31.68], [0.36, 4.17, 31.54], [0.2, 1.74, 29.18], [5.92, 3.44, 30.38], [1.99, 3.44, 29.83], [3.7, 2.78, 28.3], [6.42, 5.92, 50.85], [3.27, 5.22, 49.63], [0.43, 7.23, 49.54], [4.85, 7.03, 49.72], [3.1, 8.26, 48.46], [5.89, 6.29, 47.79], [0.7, 7.04, 46.46], [3.37, 5.15, 46.37], [2.01, 9.04, 46.48], [6.18, 6.09, 44.83], [3.42, 8.04, 44.83], [3.42, 5.11, 43.18], [0.66, 7.06, 43.18], [4.8, 7.06, 43.18], [3.42, 8.04, 41.53], [6.18, 6.09, 41.53], [0.66, 7.06, 39.89], [3.42, 5.11, 39.89], [2.04, 9.02, 39.89], [6.18, 6.09, 38.24], [3.42, 8.04, 38.24], [3.42, 5.11, 36.59], [0.66, 7.06, 36.59], [4.8, 7.06, 36.59], [3.42, 8.04, 34.95], [6.18, 6.09, 34.95], [0.62, 7.11, 33.37], [3.42, 5.14, 33.5], [2.04, 9.1, 33.28], [6.14, 6.16, 31.88], [3.25, 8.08, 31.59], [3.48, 5.13, 30.63], [0.47, 6.92, 30.45], [4.86, 6.95, 30.18], [6.23, 5.81, 28.6], [0.89, 9.83, 50.85], [6.03, 9.13, 49.63], [3.19, 11.13, 49.54], [7.62, 10.93, 49.72], [5.87, 0.45, 48.46], [0.37, 10.2, 47.79], [3.46, 10.95, 46.46], [6.13, 9.06, 46.37], [4.77, 1.22, 46.48], [0.66, 10.0, 44.83], [6.18, 0.23, 44.83], [6.18, 9.02, 43.18], [3.42, 10.97, 43.18], [7.57, 10.97, 43.18], [6.18, 0.23, 41.53], [0.66, 10.0, 41.53], [3.42, 10.97, 39.89], [6.18, 9.02, 39.89], [4.8, 1.2, 39.89], [0.66, 10.0, 38.24], [6.18, 0.23, 38.24], [6.18, 9.02, 36.59], [3.42, 10.97, 36.59], [7.57, 10.97, 36.59], [6.18, 0.23, 34.95], [0.66, 10.0, 34.95], [3.66, 10.84, 33.39], [6.17, 8.98, 33.44], [4.74, 1.18, 33.17], [0.84, 10.55, 31.69], [6.04, 0.5, 31.2], [6.36, 8.98, 30.39], [3.56, 10.57, 30.11], [7.78, 10.91, 29.86], [0.92, 9.1, 28.62]], "largest_force_eV_per_A": 0.063}, "notes_on_the_results": {"warnings": ["Ca₃PN's bare levels, and so the dipole, are those of its partly filled plane, and may be far from a real surface's. So may the line-up, where the crystals hardly bond.", "In r²SCAN's narrower gaps the two crystals' bands overlap, so charge that passes between them may make the offsets too small.", "The joined cell has rearranged, moving an atom of Cd in CdS by 2.5 Å, and another search could end elsewhere."]}, "run_times": ["structure search with the learned potential PET-MAD and D3 (193 atoms): 322 s on 16 vCPUs (AMD EPYC).", "r²SCAN+rVV10 potentials and edges of a bulk crystal in our DFT code, 2 runs (2 to 5 atoms): 4 to 13 s each on 16 vCPUs (AMD EPYC, Intel Xeon).", "HSE06 band edges of a bulk crystal in our DFT code, 2 runs (2 to 5 atoms): 7 s each on 16 vCPUs (AMD EPYC, Intel Xeon).", "r²SCAN+rVV10 relaxation of a slab in our DFT code, 3 runs (88 to 193 atoms): 43 to 1,142 s each on 16 vCPUs (Intel Xeon).", "r²SCAN+rVV10 single point of a slab in our DFT code, 3 runs (88 to 193 atoms): 36 to 880 s each on 16 vCPUs (AMD EPYC, Intel Xeon)."]}